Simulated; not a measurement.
{"series": "Wet etching of In(OH)₂(H₂O)–PH₂ by H₃O⁺ (hydrolysis)", "what_changes": "the number of explicit waters", "about": "These values are gathered from the members' own records, and the series may have further members that aren't given here. A pair of members is compared in the methods that have both. The methods disagree on it if two put it in opposite orders, each by more than any stated margin, and it's otherwise too close to tell if one is within that margin. Signs are counted likewise. A percentage is null where the mean size is within the margin. Agreement between methods doesn't show that they're right.", "quantities": [{"quantity": "the free-energy barrier at 25 °C, in kJ/mol, as the largest rise from the separate reactants, their complex or an intermediate", "methods_and_checks": ["Each cluster is a free molecule, whose name gives the bond that breaks after a dash, or as atoms 1 and 2 of its SMILES, and one step's rate isn't a film's etch rate. The functionals' values are def2-TZVPD single points by PySCF 2.15.1, in SMD water unless another continuum is named, on B3LYP-D4's structures, which a learned potential proposed, and with B3LYP-D4's vibrations. Any CCSD(T) is Psi4 1.11's DLPNO, with MP2's correction to the basis limit and ωB97M-V's solvation. The separate reactants are the cluster alone, and the etchant with its waters, each at 1 mol/L but for water, which is pure. Every method's barrier is along the path whose top is the lowest found by ωB97M-V, though it may start from a minimum beside that path, and every method's highest free energy is on that same path, which needn't be the lowest by the other methods. These calculations missed their check against measurements. ωB97M-V's barriers are 13 kJ/mol (17%) off on average for molecules in water, and order 49 of 53 clearly different pairs rightly, but its differences are about as far off as the measured ones are large. Against films' etch rates it's 27 kJ/mol (30%) off for Si, Ge and their compounds, and 44 (54%) too low for metals' oxides. It orders only 24 of 35 clear pairs of films rightly, and wrongly makes nitride faster than silica in dilute HF, and Ge slower than Si in H₂O₂.", "A metal starts with at most four neighbours here, fewer than it has in many solids, and so may react far more easily than its film. Its levels include its uptake of water, which is taken to be fast, so they aren't like for like with a nonmetal's. It can take up only the case's own few waters, which it shares with any second metal, so it may still have too few.", {"for": ["no further water molecules", "1 further water molecule"], "about": "The continuum alone hydrates a small ion too weakly, so with few waters the separate reactants lie too high, by tens of kJ/mol where there are none, and the levels above them are too low. The barrier can still be much higher, with so little water to carry a proton or hydrate the group that leaves."}, "Water's own path also runs in such a bath, so a barrier above water's doesn't mean that this etchant slows the step."], "members": [{"member": "no further water molecules", "note": "Hydrolysis.", "ωB97M-V": 117.0, "PBE0-D3(BJ)": 96.9, "r²SCAN-D4": 97.7, "LC-ωPBE-D3(BJ)": 98.0, "CCSD(T)": 117.5, "ωB97M-V in C-PCM": 121.2}, {"member": "1 further water molecule", "note": "Hydrolysis.", "ωB97M-V": 111.6, "PBE0-D3(BJ)": 91.9, "r²SCAN-D4": 91.1, "LC-ωPBE-D3(BJ)": 93.3, "CCSD(T)": 110.8, "ωB97M-V in C-PCM": 116.9}, {"member": "2 further water molecules", "note": "Hydrolysis.", "ωB97M-V": 91.1, "PBE0-D3(BJ)": 72.1, "r²SCAN-D4": 75.1, "LC-ωPBE-D3(BJ)": 71.0, "CCSD(T)": 89.3, "ωB97M-V in C-PCM": 96.8}, {"member": "3 further water molecules", "note": "Hydrolysis.", "ωB97M-V": 90.9, "PBE0-D3(BJ)": 76.5, "r²SCAN-D4": 74.7, "LC-ωPBE-D3(BJ)": 69.1, "CCSD(T)": 90.6, "ωB97M-V in C-PCM": 89.5}, {"member": "4 further water molecules", "note": "Hydrolysis.", "ωB97M-V": 95.9, "PBE0-D3(BJ)": 83.3, "r²SCAN-D4": 79.3, "LC-ωPBE-D3(BJ)": 77.9, "ωB97M-V in C-PCM": 99.8}, {"member": "6 further water molecules", "note": "Hydrolysis.", "ωB97M-V": 88.0, "PBE0-D3(BJ)": 67.4, "r²SCAN-D4": 71.8, "LC-ωPBE-D3(BJ)": 65.0, "ωB97M-V in C-PCM": 94.8}], "agreement": {"margin": 4.0, "all methods": {"on_each_member's_sign": {"agree": 6, "disagree": 0}, "on_each_pair's_order": {"agree": 11, "disagree": 2, "too_close_to_tell": 2}}, "PBE0-D3(BJ) against ωB97M-V": {"on_each_member's_sign": {"agree": 6, "disagree": 0}, "on_each_pair's_order": {"agree": 12, "disagree": 0, "too_close_to_tell": 3}, "mean_difference": -17.7, "mean_absolute_difference_as_percent_of_the_mean_size": 17.9, "mean_absolute_difference_in_changes_between_members_as_percent_of_their_mean_size": 27.3}, "r²SCAN-D4 against ωB97M-V": {"on_each_member's_sign": {"agree": 6, "disagree": 0}, "on_each_pair's_order": {"agree": 12, "disagree": 0, "too_close_to_tell": 3}, "mean_difference": -17.5, "mean_absolute_difference_as_percent_of_the_mean_size": 17.6, "mean_absolute_difference_in_changes_between_members_as_percent_of_their_mean_size": 15.2}, "LC-ωPBE-D3(BJ) against ωB97M-V": {"on_each_member's_sign": {"agree": 6, "disagree": 0}, "on_each_pair's_order": {"agree": 12, "disagree": 0, "too_close_to_tell": 3}, "mean_difference": -20.0, "mean_absolute_difference_as_percent_of_the_mean_size": 20.2, "mean_absolute_difference_in_changes_between_members_as_percent_of_their_mean_size": 17.3}, "ωB97M-V in C-PCM against ωB97M-V": {"on_each_member's_sign": {"agree": 6, "disagree": 0}, "on_each_pair's_order": {"agree": 11, "disagree": 0, "too_close_to_tell": 4}, "mean_difference": 4.08, "mean_absolute_difference_as_percent_of_the_mean_size": 4.6, "mean_absolute_difference_in_changes_between_members_as_percent_of_their_mean_size": 22.4}, "CCSD(T) against ωB97M-V": {"on_each_member's_sign": {"agree": 4, "disagree": 0}, "on_each_pair's_order": {"agree": 5, "disagree": 0, "too_close_to_tell": 1}, "mean_difference": -0.6, "mean_absolute_difference_as_percent_of_the_mean_size": 0.8, "mean_absolute_difference_in_changes_between_members_as_percent_of_their_mean_size": 7.5}}}, {"quantity": "the path's highest free energy above the separate reactants at 25 °C, in kJ/mol", "methods_and_checks": ["Each cluster is a free molecule, whose name gives the bond that breaks after a dash, or as atoms 1 and 2 of its SMILES, and one step's rate isn't a film's etch rate. The functionals' values are def2-TZVPD single points by PySCF 2.15.1, in SMD water unless another continuum is named, on B3LYP-D4's structures, which a learned potential proposed, and with B3LYP-D4's vibrations. Any CCSD(T) is Psi4 1.11's DLPNO, with MP2's correction to the basis limit and ωB97M-V's solvation. The separate reactants are the cluster alone, and the etchant with its waters, each at 1 mol/L but for water, which is pure. Every method's barrier is along the path whose top is the lowest found by ωB97M-V, though it may start from a minimum beside that path, and every method's highest free energy is on that same path, which needn't be the lowest by the other methods. These calculations missed their check against measurements. ωB97M-V's barriers are 13 kJ/mol (17%) off on average for molecules in water, and order 49 of 53 clearly different pairs rightly, but its differences are about as far off as the measured ones are large. Against films' etch rates it's 27 kJ/mol (30%) off for Si, Ge and their compounds, and 44 (54%) too low for metals' oxides. It orders only 24 of 35 clear pairs of films rightly, and wrongly makes nitride faster than silica in dilute HF, and Ge slower than Si in H₂O₂.", "A metal starts with at most four neighbours here, fewer than it has in many solids, and so may react far more easily than its film. Its levels include its uptake of water, which is taken to be fast, so they aren't like for like with a nonmetal's. It can take up only the case's own few waters, which it shares with any second metal, so it may still have too few.", {"for": ["no further water molecules", "1 further water molecule"], "about": "The continuum alone hydrates a small ion too weakly, so with few waters the separate reactants lie too high, by tens of kJ/mol where there are none, and the levels above them are too low. The barrier can still be much higher, with so little water to carry a proton or hydrate the group that leaves."}, "Water's own path also runs in such a bath, so a barrier above water's doesn't mean that this etchant slows the step."], "members": [{"member": "no further water molecules", "ωB97M-V": 21.7, "PBE0-D3(BJ)": 2.3, "r²SCAN-D4": 1.8, "LC-ωPBE-D3(BJ)": 4.6, "CCSD(T)": 25.8, "ωB97M-V in C-PCM": 3.5}, {"member": "1 further water molecule", "ωB97M-V": 51.3, "PBE0-D3(BJ)": 43.2, "r²SCAN-D4": 36.6, "LC-ωPBE-D3(BJ)": 40.2, "CCSD(T)": 53.3, "ωB97M-V in C-PCM": 35.2}, {"member": "2 further water molecules", "ωB97M-V": 40.0, "PBE0-D3(BJ)": 30.6, "r²SCAN-D4": 24.9, "LC-ωPBE-D3(BJ)": 27.1, "CCSD(T)": 43.6, "ωB97M-V in C-PCM": 26.8}, {"member": "3 further water molecules", "ωB97M-V": 52.2, "PBE0-D3(BJ)": 40.8, "r²SCAN-D4": 32.6, "LC-ωPBE-D3(BJ)": 39.6, "CCSD(T)": 58.4, "ωB97M-V in C-PCM": 38.5}, {"member": "4 further water molecules", "ωB97M-V": 48.0, "PBE0-D3(BJ)": 36.0, "r²SCAN-D4": 28.2, "LC-ωPBE-D3(BJ)": 35.6, "ωB97M-V in C-PCM": 35.3}, {"member": "6 further water molecules", "ωB97M-V": 42.1, "PBE0-D3(BJ)": 29.0, "r²SCAN-D4": 20.0, "LC-ωPBE-D3(BJ)": 30.5, "ωB97M-V in C-PCM": 28.8}], "agreement": {"margin": 4.0, "all methods": {"on_each_member's_sign": {"agree": 5, "disagree": 0, "too_close_to_tell": 1}, "on_each_pair's_order": {"agree": 10, "disagree": 0, "too_close_to_tell": 5}}, "PBE0-D3(BJ) against ωB97M-V": {"on_each_member's_sign": {"agree": 5, "disagree": 0, "too_close_to_tell": 1}, "on_each_pair's_order": {"agree": 12, "disagree": 0, "too_close_to_tell": 3}, "mean_difference": -12.2, "mean_absolute_difference_as_percent_of_the_mean_size": 28.8, "mean_absolute_difference_in_changes_between_members_as_percent_of_their_mean_size": 35.5}, "r²SCAN-D4 against ωB97M-V": {"on_each_member's_sign": {"agree": 5, "disagree": 0, "too_close_to_tell": 1}, "on_each_pair's_order": {"agree": 11, "disagree": 0, "too_close_to_tell": 4}, "mean_difference": -18.5, "mean_absolute_difference_as_percent_of_the_mean_size": 43.6, "mean_absolute_difference_in_changes_between_members_as_percent_of_their_mean_size": 26.8}, "LC-ωPBE-D3(BJ) against ωB97M-V": {"on_each_member's_sign": {"agree": 6, "disagree": 0}, "on_each_pair's_order": {"agree": 11, "disagree": 0, "too_close_to_tell": 4}, "mean_difference": -12.9, "mean_absolute_difference_as_percent_of_the_mean_size": 30.4, "mean_absolute_difference_in_changes_between_members_as_percent_of_their_mean_size": 17.7}, "ωB97M-V in C-PCM against ωB97M-V": {"on_each_member's_sign": {"agree": 5, "disagree": 0, "too_close_to_tell": 1}, "on_each_pair's_order": {"agree": 11, "disagree": 0, "too_close_to_tell": 4}, "mean_difference": -14.5, "mean_absolute_difference_as_percent_of_the_mean_size": 34.2, "mean_absolute_difference_in_changes_between_members_as_percent_of_their_mean_size": 19.0}, "CCSD(T) against ωB97M-V": {"on_each_member's_sign": {"agree": 4, "disagree": 0}, "on_each_pair's_order": {"agree": 5, "disagree": 0, "too_close_to_tell": 1}, "mean_difference": 3.97, "mean_absolute_difference_as_percent_of_the_mean_size": 9.6, "mean_absolute_difference_in_changes_between_members_as_percent_of_their_mean_size": 12.7}}}]}